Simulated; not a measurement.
{"formula": "Fr2TiAs2", "space_group": "Ibam", "property": "orbital make-up of the electronic states", "method": {"name": "r²SCAN+rVV10, with Löwdin's projections of the states", "program": "our DFT code", "known_error": "In our tests on 61 crystals, our DFT code and VASP agreed within 0.05 eV on a centre and 1 point on a share nine times in ten, but another choice of orbitals often changes a share by 10 to 60% of itself, and typically moves a centre by 0.1 eV, or by 0.3 for an early metal's d and 0.7 for a metal's p."}, "notes": ["Our DFT code projects the states on free atoms' orbitals, made orthogonal by Löwdin's method, and our own script averages over energy, so counts and shares are approximate.", "A shell's centre is the mean energy of the middle 80% of its filled states, over all its element's atoms, and its marks are the means around their 10% and 90% points. Its count includes its share of the bonds, so a formally empty shell has one too.", "Energies are from the valence-band top, and states are counted down to −17 eV. A shell may have gaps between its marks, so its centre is a mean and needn't be a level. Weight in a distant band can pull a mark far out, and the centre too.", "The shares of the highest filled and the lowest empty state are means over any states that are degenerate with them. Those within 0.3 eV can differ, since a flatter band nearby can outweigh that state.", "The rest of the states lies in shells that aren't named, such as most elements' outer s, or in no orbital, as between the atoms. Most metals' empty p shells aren't projected on, so their neighbours' counts and shares take in part of that weight.", "The values leave out spin–orbit coupling.", "The remaining notes are on the crystal's structure and ground state.", "Nearly all the compounds of Fr from which the hull is built are copies of like elements' compounds, so a missing competing phase is likelier than usual."], "caution": "The crystal's structure or ground state is in some doubt; see the notes after the results.", "structure": {"cell": {"a": 7.807, "b": 14.686, "c": 6.649}, "sites": [["Fr", "8j", 0.1493, 0.3446, 0], ["Ti", "4a", 0, 0, 0.25], ["As", "8j", 0.165, 0.0895, 0]], "relaxed_in": "r²SCAN+rVV10", "starting_structure": "a guess, made by putting other elements into another crystal's structure, with its cell estimated from like compounds, by learned potentials and a fit to DFT's volumes"}, "values": {"filled_shells": {"Ti 3d": {"electrons_per_atom": 2.7, "centre_eV": -1.85, "lower_mark_eV": null, "upper_mark_eV": -1.2}, "As 4s": {"electrons_per_atom": 1.7, "centre_eV": -10.09, "lower_mark_eV": -10.7, "upper_mark_eV": -8.3}, "As 4p": {"electrons_per_atom": 4.2, "centre_eV": -1.83, "lower_mark_eV": -2.9, "upper_mark_eV": -1.0}}, "shares_within_0.3_eV_of_the_valence_band_top_percent": {"As 4p": 88, "Ti 3d": 7, "the rest": 5}, "shares_within_0.3_eV_of_the_conduction_band_bottom_percent": {"Ti 3d": 83, "As 4p": 6, "As 4s": 1, "the rest": 10}, "shares_of_the_highest_filled_state_percent": {"As 4p": 93, "Ti 3d": 3, "the rest": 3}, "shares_of_the_lowest_empty_state_percent": {"Ti 3d": 87, "the rest": 13}}, "ground_state": {"method": "r²SCAN+rVV10", "program": "our DFT code", "energy_above_hull_meV_per_atom": 0, "magnetic_order": "none"}, "notes_on_the_results": {"notes": ["Part of Ti 3d lies far down, among the s bands, which pull its lower mark down to −5.0 eV, so that isn't given as a value.", "The remaining notes are on the crystal's structure and ground state.", "At its size, the gap in r²SCAN+rVV10 is typically 20 to 40% too narrow, by our tests, and can be under half the real one."]}, "run_times": {"this_property": ["Our DFT code, r²SCAN+rVV10 single point with density of states (10 atoms, 5×5×5 k-mesh, 9×9×9 k-mesh for the density of states): 32 s on 16 vCPUs (AMD EPYC)."]}}